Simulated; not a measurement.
{"formula": "Cu2F5", "space_group": "P-1", "property": "band gap", "method": {"name": "HSE06, without phonons or spin–orbit coupling", "program": "dft", "known_error": "In our tests on 44 magnetic insulators of 3d metals, HSE06 missed the measured gap, mostly an edge of absorption, by 0.7 eV on average, and was usually too wide."}, "notes": ["Whether the gap is direct is judged in the zone of the magnetic cell, which is twice as large as the crystal's primitive cell and folds its bands.", "HSE06 can hold up moments and open a false gap in a compound of more than divalent copper that is really a metal.", "The remaining notes are on the crystal's structure and ground state.", "r²SCAN can choose the wrong magnetic order, or give one to a crystal that really has none."], "caution": "The crystal's structure or ground state is in some doubt; see the notes after the results.", "structure": {"cell": {"a": 5.121, "b": 6.969, "c": 9.846, "alpha": 88.65, "beta": 89.16, "gamma": 69.22}, "sites": [["Cu", "1a", 0, 0, 0], ["Cu", "1b", 0, 0, 0.5], ["Cu", "1e", 0.5, 0.5, 0], ["Cu", "1h", 0.5, 0.5, 0.5], ["Cu", "2i", 0.1146, 0.3217, 0.2578], ["Cu", "2i", 0.3682, 0.1756, 0.7482], ["F", "2i", 0.0659, 0.1184, 0.6487], ["F", "2i", -0.0254, 0.1643, 0.1487], ["F", "2i", 0.0976, 0.743, 0.5927], ["F", "2i", 0.2041, 0.4521, 0.7965], ["F", "2i", 0.2669, 0.0904, 0.9149], ["F", "2i", 0.2505, 0.477, 0.3697], ["F", "2i", 0.2994, 0.7621, 0.0795], ["F", "2i", 0.3138, 0.3759, 0.1088], ["F", "2i", 0.4962, 0.2596, 0.5857], ["F", "2i", 0.4137, 0.0886, 0.3058]], "relaxed_in": "r²SCAN", "starting_structure": "a guess, made by putting other elements into another crystal's structure, and relaxing or resizing it with learned potentials"}, "values": {"band_gap_eV": 0.61, "gap_type": "direct", "least_direct_gap_eV": 0.61}, "ground_state": {"method": "r²SCAN", "program": "dft", "energy_above_hull_meV_per_atom": 17, "band_gap_eV": 0.18, "magnetic_order": "antiferromagnetic"}, "notes_on_the_results": {"notes": ["The remaining notes are on the crystal's structure and ground state.", "The crystal's relaxation moved far from the starting structure.", "Started from a learned potential's guess instead, DFT relaxes the crystal into another form, with space group P-1 and 12.11 Å³ per atom, which is 14 meV per atom lower, and which the energy above the hull doesn't count."]}, "run_times": {"this_property": ["HSE06 single point with band energies, 3 runs (56 atoms, 8 k-points, bands at 7 k-points, spin-polarised): 1.8 to 2.3 min each on 32 vCPUs (AMD EPYC), summing to 6.0 min.", "PBEsol+U single point, 6 runs (56 atoms, 4 k-points, spin-polarised): 19 to 26 s each on 4 vCPUs (AMD EPYC), summing to 2.4 min.", "PBEsol+U search for the lowest filling of the orbitals (56 atoms, 4 k-points, spin-polarised, light settings): 53 s on 4 vCPUs (AMD EPYC).", "Together these used 3.4 vCPU-hours."]}}